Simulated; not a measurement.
{"formula": "La5Y11O24", "space_group": "P1", "property": "Bader charges", "method": {"name": "r²SCAN, with Bader's analysis of the density", "program": "our DFT code", "known_error": "In our tests on over 100 crystals, our DFT code's and VASP's mean charges of an element differed by 0.01 e in the median, and by about 0.3 e at most, in perchlorates, where our DFT code's match a calculation with all the electrons."}, "notes": ["Sites are numbered by element in the order of the structure's list, and are given only where an element's atoms differ by 0.05 e or more.", "A Bader charge is not an oxidation state: in a salt it's usually smaller, and in an alloy it also counts how the atoms share the space.", "Our own script averages the atoms' charges, and gives any maximum of the density on a bond between two like atoms of a non-metal or metalloid to those atoms.", "The remaining notes are on the crystal's structure and ground state.", "The gap in r²SCAN is typically 20 to 30% too narrow, by our tests."], "structure": {"cell": {"a": 9.34, "b": 9.418, "c": 9.416, "alpha": 109.76, "beta": 109.26, "gamma": 109.17}, "sites": [["La", "1a", 0, 0, 0], ["La", "1a", 0.0267, 0.2216, 0.7461], ["La", "1a", 0.2238, 0.6963, 0.9716], ["La", "1a", 0.2813, 0.2559, 0.4734], ["La", "1a", 0.7163, 0.193, 0.9737], ["Y", "1a", 0.2466, 0.9683, 0.7136], ["Y", "1a", 0.2578, 0.4791, 0.2258], ["Y", "1a", 0.4637, 0.7229, 0.6826], ["Y", "1a", 0.498, 0.9391, 0.438], ["Y", "1a", 0.5018, 0.4409, 0.9419], ["Y", "1a", 0.5405, 0.2291, 0.2623], ["Y", "1a", 0.7435, 0.9661, 0.2191], ["Y", "1a", 0.7478, 0.4769, 0.7197], ["Y", "1a", 0.7767, 0.7494, 0.4628], ["Y", "1a", 0.9619, 0.718, 0.1874], ["Y", "1a", 0.9979, 0.5101, 0.5001], ["O", "1a", 0.0044, 0.9486, 0.7365], ["O", "1a", 0.0089, 0.9915, 0.2624], ["O", "1a", 0.0153, 0.731, 0.445], ["O", "1a", 0.2076, 0.4737, 0.4468], ["O", "1a", 0.2206, 0.716, 0.24], ["O", "1a", 0.2526, 0.2018, 0.6923], ["O", "1a", 0.2576, 0.7458, 0.7498], ["O", "1a", 0.293, 0.244, 0.217], ["O", "1a", 0.3012, 0.4862, 0.0012], ["O", "1a", 0.4726, 0.2109, 0.9951], ["O", "1a", 0.4789, 0.9753, 0.6788], ["O", "1a", 0.4868, 0.954, 0.1903], ["O", "1a", 0.5214, 0.7032, 0.4614], ["O", "1a", 0.5223, 0.5224, 0.7377], ["O", "1a", 0.5262, 0.2072, 0.4994], ["O", "1a", 0.7048, 0.6982, 0.1875], ["O", "1a", 0.7056, 0.9229, 0.9499], ["O", "1a", 0.7379, 0.5071, 0.4815], ["O", "1a", 0.7554, 0.4473, 0.956], ["O", "1a", 0.7687, 0.9986, 0.479], ["O", "1a", 0.7958, 0.242, 0.266], ["O", "1a", 0.9727, 0.4365, 0.6996], ["O", "1a", 0.9785, 0.7316, 0.9509], ["O", "1a", 0.9931, 0.2555, 0.9932]], "relaxed_in": "r²SCAN", "starting_structure": "a guess, made by putting other elements into another crystal's structure, and relaxing or resizing it with learned potentials"}, "values": {"mean_charges_e": {"La": 2.09, "Y": 2.21, "O": -1.45}, "charges_of_unlike_sites_e": {"O1": -1.44, "O2": -1.44, "O3": -1.48, "O4": -1.46, "O5": -1.46, "O6": -1.43, "O7": -1.45, "O8": -1.43, "O9": -1.43, "O10": -1.46, "O11": -1.46, "O12": -1.45, "O13": -1.48, "O14": -1.46, "O15": -1.46, "O16": -1.48, "O17": -1.44, "O18": -1.48, "O19": -1.45, "O20": -1.45, "O21": -1.46, "O22": -1.43, "O23": -1.42, "O24": -1.41}, "mean_basin_volumes_Å3": {"La": 19.4, "Y": 13.2, "O": 16.5}}, "ground_state": {"method": "r²SCAN", "program": "our DFT code", "energy_above_hull_meV_per_atom": 24, "magnetic_order": "none"}, "run_times": {"this_property": ["Our DFT code, r²SCAN single point with Bader charges (40 atoms, 4×4×4 k-mesh): 62 s on 16 vCPUs (AMD EPYC)."]}}